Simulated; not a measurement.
{"material": "Pm-3m TiIr₃(100) on P-1 CaGe₂O₅(010)", "family": "metals on semiconductors and insulators", "design": {"substrate": "CaGe2O5", "film": "TiIr3", "fit": 1}, "method": "One abrupt interface between two stoichiometric slabs in vacuum, at 0 K, with the film strained to the substrate. Indices are on the axes of each space group's standard setting. Each crystal was relaxed beforehand in r²SCAN+rVV10 in VASP. The learned potential PET-MAD ranked its faces and endings, and with D3 chose the arrangement, and but for magnetic metals and some other magnets set the film's thinning and inner displacements and each slab's far face, which DFT holds as they are. r²SCAN+rVV10 in our DFT code (PAW, 480 eV, dipole correction) relaxed up to 6 Å on each side of the interface, and the same atoms of each slab alone, for up to three pairs of endings. The values are those of the pair with the highest work of separation less the cost of its two cuts, which is the potential's less what the bare slabs gain in DFT. Band edges are those of the unstrained bulk crystals in HSE06, plus any spin–orbit shift from r²SCAN in VASP, lined up by the atoms' potentials in each slab's middle, and followed to the interface along any field there.", "check_against_measurements": {"summary": "The barriers were compared with published measurements on 249 pairs, whatever face was measured and with a pair's two barriers related by its measured gap, and were 0.45 eV off for electrons and 0.53 for holes (root mean square), with the largest misses on wide gaps. Their differences between two substrates under one metal beat predicting none, though for electrons only narrowly without the gaps of over 5 eV, but those between two metals on one substrate didn't: they were 0.44 eV off against 0.38, though 70% of those measured at 0.2 eV or more had the right sign. The works were compared with those of 62 pairs, mostly from liquid drops on ceramics or glass and then raised by 28% (the median by which the solid metals' calculated surface energies exceed their liquids' measured surface tensions), and were 0.76 J/m² too high on average, most of all on nitrides, SiC and diamond, and their differences were worse than predicting none (1.04 against 0.54 J/m²). The dipole is unchecked. Where two metals' barriers were calculated to differ by 0.65 eV or more, the measured difference was typically a third of that, so a ranking of metals is the calculation's, and may not hold in real contacts. The 25 electron barriers that were calculated at 0.6 eV or less, with 1.5 eV or more for holes, were 0.5 eV too low on average. About a fifth of the library was added after this comparison: most of its magnets, ordered alloys and semimetals, every crystal of over 24 atoms, and those with Pr, Nd or a noble gas. Eleven electron barriers with those metals, seven of them Cr's, were then 0.77 eV off, or 0.43 without Cr on BN, which was 2.2 eV too low. Three more were stopped unfinished.", "properties": {"electron barrier": {"bar": "missed, with an error in a change of substrate of 0.63 eV, against a bar of 0.40 and 1.31 for predicting no change", "least_change_taken_as_resolved": "0.65 eV"}, "hole barrier": {"bar": "missed, with an error in a change of substrate of 0.80 eV, against a bar of 0.40 and 1.71 for predicting no change", "least_change_taken_as_resolved": "0.8 eV"}}, "failed": {"a barrier's change between two metals on one substrate": "an error of 0.44 eV, against a bar of 0.40 and 0.38 for predicting no change", "work of separation": "an error in a change of 1.04 J/m², against a bar of 0.45 and 0.54 for predicting no change"}}, "known_limit": "Against measurements of liquid metals on crystals with a gap, this method's works of separation did worse than predicting no change. They are those of ideal, clean faces, and can be many times the measured ones, above all on diamond, SiC and nitrides.", "warnings": ["Nothing tests how far the two crystals would react in time, or whether this interface could be grown. Other faces, endings or oxygen contents can give very different values."], "caution": "Some of these results are doubtful; see the notes after them.", "substrate": {"formula": "CaGe2O5", "space_group": "P-1", "lattice_lengths_A": [5.413, 5.526, 6.858], "face": "(010)", "cells_in_the_ending": 1, "outer_planes_before_relaxing": "O, CaGeO at 1.6 Å, O at 2.0 Å, O₂ at 2.7 Å (the cut goes through a plane of CaGeO₂, and leaves it partly filled, with O)", "on_the_relaxed_bare_face": "each element's outermost atom lies at a depth of 0.0 Å for O, 1.1 Å for Ca and 1.2 Å for Ge", "hse06_gap_eV": 4.67, "r2scan_rvv10_gap_without_spin_orbit_coupling_eV": 3.48, "spin_orbit_coupling_included": true, "bare_ionisation_energy_eV": 8.84, "bare_electron_affinity_eV": 4.17}, "film": {"formula": "TiIr3", "space_group": "Pm-3m", "lattice_lengths_A": [3.841, 3.841, 3.841], "face": "(100)", "cells_in_the_ending": 1, "outer_planes_before_relaxing": "TiIr, Ir₂ at 1.9 Å", "on_the_relaxed_bare_face": "each element's outermost atom lies at a depth of 0.0 Å for Ir and 0.1 Å for Ti", "note": "The lattice lengths are the unstrained crystal's, and the bare levels the strained film's.", "bare_work_function_eV": 5.13}, "fit": "5 cells of TiIr₃(100) on 2 of CaGe₂O₅(010), with [011] along [100], in 72.7 Å² and 188 atoms; the film is strained by −0.2% and −1.2% in the plane and +0.7% along its normal", "values": {"electron_barrier_eV": 0.87, "hole_barrier_eV": 3.8, "work_of_separation_J_per_m2": 2.33, "shortest_distance_across_A": 1.93, "interface_dipole_eV": 0.09}, "standard_errors": {}, "definitions": {"electron_barrier_eV": "The substrate's conduction edge less the Fermi level.", "hole_barrier_eV": "The Fermi level less the substrate's valence edge.", "work_of_separation_J_per_m2": "The energy to part the interface into two relaxed slabs, with the film still strained.", "shortest_distance_across_A": "The shortest distance between an atom of the substrate and one of the film.", "interface_dipole_eV": "How far joining raises the film's levels against the substrate's, from where a common vacuum level puts them."}, "search": ["the learned potential PET-MAD, with D3's dispersion, relaxed 32 placings of 2 pairs of endings, and has a work of separation of 2.36 J/m² for this one", "CaGe₂O₅ ends, before relaxing and in one cell of its face, in O, CaGeO at 1.6 Å, O at 2.0 Å, O₂ at 2.7 Å (the cut goes through a plane of CaGeO₂, and leaves it partly filled, with O)", "TiIr₃ ends, before relaxing and in one cell of its face, in TiIr, Ir₂ at 1.9 Å"], "other_endings": ["in the same DFT with TiIr₃ ending in Ir₂, TiIr at 1.9 Å, which ranks 0.92 J/m² behind: electron barrier 1.08 eV, hole barrier 3.59 eV, dipole −0.10 eV and work of separation 1.44 J/m², with a bare work function of 5.15 eV for TiIr₃ and Ir–O nearest across (its joined cell's furthest atom, of O, moved 2.88 Å; less sure, for a rearranged joined cell, a rearranged bare slab and the start of a reaction or of mixing)"], "bonding": "shortest distance across 1.93 Å (Ti–O, the film's atom first); contacts within 1.17 times their covalent radii and 0.7 Å of both atoms' shortest: Ti–O 8.3 per nm² at 1.93–2.25 Å, Ir–O 4.1 per nm² at 2.20–2.37 Å, Ir–Ge 2.8 per nm² at 2.32–2.42 Å, Ir–Ca 2.8 per nm² at 2.97–3.07 Å", "structure": {"cell_A": [[5.413, 0.0, 0.0], [-2.615, 13.427, 0.0], [0.0, 0.0, 44.8]], "symbols": "O Ca Ge O O O O Ge Ge O O O O Ge Ca O O Ca Ge O O O O Ge Ge O O O O Ge Ca O O Ca Ge O O O O Ge Ge O O O O Ge Ca O O Ca Ge O O O O Ge Ge O O O O Ge Ca O O Ca Ge O O O O Ge Ge O O O O Ge Ca O O Ca Ge O O O O Ge Ge O O O O Ge Ca O O Ca Ge O O O O Ge Ge O O O O Ge Ca O O Ca Ge O O O O Ge Ge O O O O Ge Ca O Ir Ir Ti Ir Ir Ir Ti Ir Ir Ir Ti Ir Ir Ir Ti Ir Ir Ir Ti Ir Ir Ir Ti Ir Ir Ir Ti Ir Ir Ir Ti Ir Ir Ir Ti Ir Ir Ir Ti Ir Ir Ir Ti Ir Ir Ir Ti Ir Ir Ir Ti Ir Ir Ir Ti Ir Ir Ir Ti Ir", "substrate_atoms": 128, "positions_from_the_learned_potential_A": [[2.94, 3.0, 6.72], [2.66, 1.07, 7.87], [3.4, 4.18, 7.87], [-0.59, 5.29, 7.85], [2.25, 5.44, 8.35], [3.71, 2.98, 9.2], [4.62, 0.6, 8.91], [0.63, 5.43, 9.25], [-0.19, 2.08, 9.72], [0.8, 3.57, 9.6], [1.56, 1.28, 10.06], [-0.86, 5.52, 10.64], [1.69, 5.6, 10.99], [3.17, 6.54, 11.04], [2.56, 3.34, 11.1], [4.52, 1.82, 11.36], [2.19, 0.34, 12.7], [0.14, 5.71, 12.89], [-0.39, 2.42, 12.9], [1.08, 3.38, 12.91], [3.76, 3.58, 13.31], [5.2, 1.02, 13.93], [2.03, 5.36, 14.13], [2.18, 3.58, 14.48], [1.48, 0.22, 14.48], [2.32, 1.8, 14.83], [-0.85, 6.14, 15.03], [0.6, 3.58, 15.65], [3.27, 3.78, 16.05], [-0.67, 4.74, 16.06], [4.21, 1.45, 16.07], [0.76, 0.1, 16.26], [-0.21, 5.27, 17.67], [1.76, 3.92, 17.86], [1.23, 0.63, 17.87], [2.7, 1.59, 17.88], [-0.04, 1.79, 18.28], [2.81, 5.95, 18.9], [3.65, 3.57, 19.1], [3.79, 1.79, 19.45], [-0.92, 5.15, 19.45], [3.94, 0.01, 19.8], [0.77, 4.35, 20.0], [2.21, 1.79, 20.62], [4.88, 1.99, 21.02], [0.94, 2.95, 21.03], [1.82, 6.38, 21.05], [3.77, 5.05, 21.26], [1.48, 3.48, 22.61], [3.4, 2.09, 22.83], [4.21, 5.58, 22.87], [0.3, 6.5, 22.85], [2.86, 6.62, 23.33], [4.45, 4.11, 23.82], [-0.23, 1.82, 24.26], [2.64, 13.4, 24.53], [0.77, 3.31, 24.26], [1.41, 4.85, 24.9], [2.31, 2.5, 24.92], [0.92, 13.31, 25.3], [0.86, 0.37, 26.15], [2.62, 1.17, 26.13], [3.44, 4.64, 25.87], [0.31, 3.42, 27.19], [-1.08, 9.71, 6.72], [-1.35, 7.78, 7.87], [-0.61, 10.89, 7.87], [0.8, 12.01, 7.85], [-1.76, 12.16, 8.35], [-0.31, 9.7, 9.2], [0.6, 7.32, 8.91], [2.03, 12.14, 9.25], [1.21, 8.79, 9.72], [2.2, 10.28, 9.6], [2.96, 8.0, 10.06], [0.54, 12.23, 10.64], [-2.33, 12.31, 10.99], [-0.84, 13.25, 11.04], [-1.46, 10.05, 11.1], [0.51, 8.53, 11.36], [3.59, 7.06, 12.7], [1.54, 12.42, 12.89], [1.01, 9.13, 12.9], [2.48, 10.09, 12.91], [-0.26, 10.29, 13.31], [1.19, 7.74, 13.93], [-1.98, 12.07, 14.13], [-1.84, 10.29, 14.48], [2.87, 6.94, 14.48], [3.72, 8.51, 14.83], [0.55, 12.85, 15.03], [1.99, 10.29, 15.65], [-0.75, 10.5, 16.05], [0.72, 11.45, 16.06], [0.2, 8.17, 16.07], [2.16, 6.81, 16.26], [1.19, 11.98, 17.67], [3.16, 10.63, 17.86], [2.63, 7.34, 17.87], [-1.31, 8.3, 17.88], [1.36, 8.5, 18.28], [-1.21, 12.66, 18.9], [-0.36, 10.28, 19.1], [-0.22, 8.5, 19.45], [0.48, 11.86, 19.45], [-0.08, 6.72, 19.8], [2.17, 11.06, 20.0], [3.61, 8.5, 20.62], [0.87, 8.71, 21.02], [2.34, 9.66, 21.03], [-2.2, 13.09, 21.05], [-0.25, 11.77, 21.25], [2.87, 10.15, 22.65], [-0.63, 8.74, 22.9], [0.2, 12.27, 22.86], [1.68, 13.21, 22.85], [-1.17, 13.28, 23.36], [0.43, 10.79, 23.81], [1.18, 8.51, 24.3], [1.24, 6.67, 24.56], [2.17, 9.99, 24.32], [2.75, 11.57, 24.98], [-1.74, 9.18, 25.09], [-0.49, 6.63, 25.29], [2.29, 6.84, 26.17], [-1.46, 7.79, 26.29], [-0.56, 11.4, 25.81], [0.64, 10.03, 27.09], [3.31, 0.21, 38.07], [3.33, 2.9, 38.08], [1.97, 1.56, 36.22], [4.67, 1.56, 36.25], [3.31, 0.21, 34.3], [3.33, 2.9, 34.3], [1.96, 1.56, 32.46], [4.67, 1.56, 32.39], [3.31, 0.23, 30.56], [3.31, 2.89, 30.54], [0.32, 1.62, 27.83], [3.34, 1.52, 28.33], [3.35, 5.58, 38.07], [3.37, 8.27, 38.08], [2.0, 6.93, 36.22], [-0.7, 6.93, 36.25], [3.35, 5.58, 34.3], [3.36, 8.27, 34.3], [2.02, 6.94, 32.38], [-0.68, 6.91, 32.33], [3.28, 5.6, 30.38], [3.36, 8.26, 30.42], [1.93, 6.73, 28.27], [-0.78, 6.96, 28.48], [0.63, 2.89, 38.07], [0.64, 5.58, 38.08], [-0.72, 4.24, 36.22], [1.98, 4.24, 36.25], [0.62, 2.9, 34.3], [0.64, 5.58, 34.3], [-0.73, 4.25, 32.36], [1.96, 4.26, 32.36], [0.6, 2.86, 30.47], [0.64, 5.59, 30.34], [-0.72, 4.18, 28.69], [2.04, 4.06, 28.55], [-2.02, 10.95, 38.07], [0.61, 0.21, 38.08], [2.04, 12.3, 36.22], [-0.67, 12.3, 36.25], [-2.03, 10.95, 34.3], [0.6, 0.21, 34.3], [2.07, 12.3, 32.38], [-0.67, 12.28, 32.36], [-1.99, 10.96, 30.4], [0.56, 0.26, 30.42], [2.02, 12.3, 28.67], [-0.65, 12.47, 28.61], [0.66, 8.27, 38.07], [0.68, 10.96, 38.08], [-0.68, 9.61, 36.22], [2.02, 9.61, 36.25], [0.66, 8.27, 34.3], [0.68, 10.95, 34.3], [-0.7, 9.57, 32.38], [2.02, 9.61, 32.35], [0.69, 8.26, 30.37], [0.71, 10.97, 30.41], [-0.55, 9.66, 28.51], [2.14, 9.64, 28.51]], "relaxed_positions_A": [[2.94, 3.0, 6.72], [2.66, 1.07, 7.87], [3.4, 4.18, 7.87], [-0.59, 5.29, 7.85], [2.25, 5.44, 8.35], [3.71, 2.98, 9.2], [4.62, 0.6, 8.91], [0.63, 5.43, 9.25], [-0.19, 2.08, 9.72], [0.8, 3.57, 9.6], [1.56, 1.28, 10.06], [-0.86, 5.52, 10.64], [1.69, 5.6, 10.99], [3.17, 6.54, 11.04], [2.56, 3.34, 11.1], [4.52, 1.82, 11.36], [2.19, 0.34, 12.7], [0.14, 5.71, 12.89], [-0.39, 2.42, 12.9], [1.08, 3.38, 12.91], [3.76, 3.58, 13.31], [5.2, 1.02, 13.93], [2.03, 5.36, 14.13], [2.18, 3.58, 14.48], [1.48, 0.22, 14.48], [2.32, 1.8, 14.83], [-0.85, 6.14, 15.03], [0.6, 3.58, 15.65], [3.27, 3.78, 16.05], [-0.67, 4.74, 16.06], [4.21, 1.45, 16.07], [0.76, 0.1, 16.26], [-0.21, 5.27, 17.67], [1.76, 3.92, 17.86], [1.23, 0.63, 17.87], [2.7, 1.59, 17.88], [-0.04, 1.79, 18.28], [2.81, 5.95, 18.9], [3.65, 3.57, 19.1], [3.79, 1.79, 19.45], [-0.92, 5.15, 19.45], [3.94, 0.01, 19.8], [0.77, 4.35, 20.0], [2.21, 1.79, 20.62], [4.88, 1.99, 21.02], [0.94, 2.95, 21.03], [1.82, 6.38, 21.05], [3.79, 5.07, 21.25], [1.47, 3.49, 22.6], [3.38, 2.08, 22.84], [4.22, 5.61, 22.87], [0.33, 6.5, 22.82], [2.85, 6.65, 23.28], [4.44, 4.11, 23.8], [-0.24, 1.83, 24.19], [2.61, 13.42, 24.5], [0.75, 3.32, 24.25], [1.4, 4.86, 24.87], [2.29, 2.5, 24.9], [0.85, 13.36, 25.18], [0.81, 0.37, 26.08], [2.54, 1.17, 26.11], [3.42, 4.6, 25.86], [0.26, 3.31, 27.17], [-1.08, 9.71, 6.72], [-1.35, 7.78, 7.87], [-0.61, 10.89, 7.87], [0.8, 12.01, 7.85], [-1.76, 12.16, 8.35], [-0.31, 9.7, 9.2], [0.6, 7.32, 8.91], [2.03, 12.14, 9.25], [1.21, 8.79, 9.72], [2.2, 10.28, 9.6], [2.96, 8.0, 10.06], [0.54, 12.23, 10.64], [-2.33, 12.31, 10.99], [-0.84, 13.25, 11.04], [-1.46, 10.05, 11.1], [0.51, 8.53, 11.36], [3.59, 7.06, 12.7], [1.54, 12.42, 12.89], [1.01, 9.13, 12.9], [2.48, 10.09, 12.91], [-0.26, 10.29, 13.31], [1.19, 7.74, 13.93], [-1.98, 12.07, 14.13], [-1.84, 10.29, 14.48], [2.87, 6.94, 14.48], [3.72, 8.51, 14.83], [0.55, 12.85, 15.03], [1.99, 10.29, 15.65], [-0.75, 10.5, 16.05], [0.72, 11.45, 16.06], [0.2, 8.17, 16.07], [2.16, 6.81, 16.26], [1.19, 11.98, 17.67], [3.16, 10.63, 17.86], [2.63, 7.34, 17.87], [-1.31, 8.3, 17.88], [1.36, 8.5, 18.28], [-1.21, 12.66, 18.9], [-0.36, 10.28, 19.1], [-0.22, 8.5, 19.45], [0.48, 11.86, 19.45], [-0.08, 6.72, 19.8], [2.17, 11.06, 20.0], [3.61, 8.5, 20.62], [0.87, 8.71, 21.02], [2.34, 9.66, 21.03], [-2.2, 13.09, 21.05], [-0.25, 11.78, 21.23], [2.88, 10.12, 22.65], [-0.63, 8.72, 22.96], [0.19, 12.27, 22.85], [1.68, 13.21, 22.81], [-1.2, 13.28, 23.3], [0.42, 10.79, 23.78], [1.18, 8.53, 24.35], [1.25, 6.68, 24.57], [2.19, 10.0, 24.32], [2.72, 11.6, 24.95], [-1.73, 9.21, 25.14], [-0.52, 6.66, 25.16], [2.32, 6.82, 26.14], [-1.44, 7.75, 26.3], [-0.61, 11.46, 25.79], [0.73, 10.73, 27.42], [3.37, 0.11, 38.08], [3.39, 2.8, 38.08], [2.03, 1.46, 36.23], [4.73, 1.46, 36.26], [3.37, 0.11, 34.3], [3.39, 2.8, 34.3], [2.02, 1.46, 32.41], [4.75, 1.45, 32.38], [3.42, 0.13, 30.52], [3.38, 2.79, 30.5], [0.18, 1.51, 27.91], [3.24, 1.4, 28.32], [3.41, 5.48, 38.08], [3.43, 8.17, 38.08], [2.06, 6.83, 36.23], [-0.64, 6.83, 36.26], [3.41, 5.48, 34.3], [3.42, 8.17, 34.3], [2.06, 6.83, 32.38], [-0.64, 6.82, 32.37], [3.34, 5.52, 30.37], [3.41, 8.18, 30.44], [1.97, 6.64, 28.31], [-0.7, 6.91, 28.46], [0.69, 2.79, 38.08], [0.7, 5.48, 38.08], [-0.66, 4.14, 36.23], [2.04, 4.14, 36.26], [0.68, 2.8, 34.3], [0.7, 5.48, 34.3], [-0.67, 4.15, 32.34], [2.02, 4.16, 32.36], [0.63, 2.77, 30.45], [0.67, 5.5, 30.35], [-0.65, 4.19, 28.63], [2.07, 3.97, 28.54], [-1.96, 10.85, 38.08], [0.67, 0.11, 38.08], [2.1, 12.2, 36.23], [-0.61, 12.2, 36.26], [-1.97, 10.85, 34.3], [0.66, 0.11, 34.3], [2.15, 12.21, 32.4], [-0.6, 12.2, 32.37], [-1.97, 10.87, 30.44], [0.65, 0.18, 30.3], [2.0, 12.05, 28.58], [-0.59, 12.26, 28.65], [0.72, 8.17, 38.08], [0.74, 10.86, 38.08], [-0.62, 9.51, 36.23], [2.08, 9.51, 36.26], [0.72, 8.17, 34.3], [0.74, 10.85, 34.3], [-0.64, 9.48, 32.39], [2.07, 9.5, 32.38], [0.72, 8.16, 30.41], [0.76, 10.87, 30.49], [-0.55, 9.61, 28.61], [2.14, 9.51, 28.58]], "largest_force_eV_per_A": 0.056}, "notes_on_the_results": {"warnings": ["CaGe₂O₅'s bare levels, and so the dipole, are those of its partly filled plane, and may be far from a real surface's. So may the line-up, where the crystals hardly bond.", "The joined cell has rearranged, moving an atom of O in CaGe₂O₅ by 3.1 Å and an atom of Ti in TiIr₃ by 1.9 Å, and another search could end elsewhere.", "The crystals have begun to react or mix, and the values include that. These atoms have lost at least half of their shortest bonds to their own crystal, and are bonded to the other: 2 O of CaGe₂O₅ (from Ge to Ti)."]}, "run_times": ["structure search with the learned potential PET-MAD and D3 (188 atoms): 678 s on 16 vCPUs (AMD EPYC).", "r²SCAN+rVV10 potentials and edges of a bulk crystal in our DFT code (16 atoms): 7 s on 16 vCPUs (AMD EPYC).", "HSE06 band edges of a bulk crystal in our DFT code (16 atoms): 16 s on 16 vCPUs (AMD EPYC).", "r²SCAN+rVV10 relaxation of a slab in our DFT code, 5 runs (60 to 188 atoms): 117 to 2,696 s each on 16 vCPUs (Intel Xeon).", "r²SCAN+rVV10 single point of a slab in our DFT code, 2 runs (188 atoms): 446 to 492 s each on 60 vCPUs (Intel Xeon).", "r²SCAN+rVV10 single point of a slab in our DFT code, 3 runs (60 to 128 atoms): 122 to 348 s each on 16 vCPUs (Intel Xeon)."]}